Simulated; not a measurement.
{"formula": "MgHf3Ni8", "space_group": "R3m", "property": "plasma frequency and Fermi velocity", "method": {"name": "r²SCAN", "program": "The DFT code and BoltzTraP2 26.3.1", "known_error": "In our tests on 28 metals, its plasma frequencies missed the measured ones by 13% in the median and were mostly too high, most of all in the magnets Fe and FeSn, at 1.7 and 2.6 times the measured."}, "notes": ["BoltzTraP2 interpolated the bands from 396 irreducible k-points. The sums over the Fermi surface are at 300 K, without spin–orbit coupling. The plasma frequency is Drude's, unscreened. All electrons are taken to have one mean free path λ, which isn't calculated. Correlations that make electrons heavier are left out."], "structure": {"cell": {"a": 4.82, "c": 23.666}, "sites": [["Mg", "3a", 0, 0, 0], ["Hf", "3a", 0, 0, 0.1232], ["Hf", "3a", 0, 0, 0.5062], ["Hf", "3a", 0, 0, 0.6326], ["Ni", "3a", 0, 0, 0.3162], ["Ni", "3a", 0, 0, 0.8157], ["Ni", "9b", 0.1651, 0.8349, 0.3997], ["Ni", "9b", 0.1677, 0.8323, 0.8981]], "relaxed_in": "r²SCAN", "starting_structure": "a guess, made by putting other elements into a known structure and scaling its cell"}, "values": {"plasma_frequency_eV": 2.46, "rms_fermi_velocity_1e5_m_per_s": 2.4, "resistivity_times_mean_free_path_1e-16_ohm_m2": 22.0, "lowest_plasma_frequency_eV": 2.46, "highest_plasma_frequency_eV": 2.48, "resistivity_times_mean_free_path_along_best_axis_1e-16_ohm_m2": 21.2, "resistivity_times_mean_free_path_along_worst_axis_1e-16_ohm_m2": 22.4}, "ground_state": {"method": "r²SCAN", "program": "dft", "energy_above_hull_meV_per_atom": 30, "magnetic_order": "none"}, "notes_on_the_results": {"notes": ["The plasma frequency is 2.46 eV in the ab plane and 2.48 along c, with a root mean square of 2.46. On their own k-mesh, these sums have 0.53 states per eV and atom at the Fermi level.", "The resistivity times λ is 22.4 × 10⁻¹⁶ Ω m² in the ab plane and 21.2 along c, with a harmonic mean of 22.0."]}, "run_times": {"this_property": ["r²SCAN single point with band energies (12 atoms, 256 k-points, bands at 58 k-points): 24 s on 4 vCPUs (AMD EPYC).", "r²SCAN single point with band energies, 4 runs (12 atoms, 256 k-points): from 19 s (bands at 144 k-points) to 52 s (bands at 320 k-points) on 16 vCPUs, summing to 1.9 min.", "BoltzTraP2, band interpolation and Boltzmann transport, 3 runs (12 atoms, 9 bands): from 4 s (58 irreducible k-points) to 4 s (396 irreducible k-points) on 4 vCPUs (AMD EPYC), summing to 12 s.", "Together these used 34 vCPU-minutes."]}}